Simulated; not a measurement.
{"material": "P2₁/m HfS₃(001) on P4₂/mnm TiO₂(110)", "family": "junctions of semiconductors and insulators", "design": {"substrate": "TiO2", "film": "HfS3", "fit": 1}, "method": "One abrupt interface between two stoichiometric slabs in vacuum, at 0 K, with the film strained to the substrate. Indices are on the axes of each space group's standard setting. Each crystal was relaxed beforehand in r²SCAN+rVV10 in VASP. The learned potential PET-MAD ranked its faces and endings, and with D3 chose the arrangement, and but for magnetic metals and some other magnets set the film's thinning and inner displacements and each slab's far face, which DFT holds as they are. r²SCAN+rVV10 in our DFT code (PAW, 480 eV, dipole correction) relaxed up to 6 Å on each side of the interface, and the same atoms of each slab alone, for up to three pairs of endings. The values are those of the pair with the highest work of separation less the cost of its two cuts, which is the potential's less what the bare slabs gain in DFT. Band edges are those of the unstrained bulk crystals in HSE06, plus any spin–orbit shift from r²SCAN in VASP, lined up by the atoms' potentials in each slab's middle, and followed to the interface along any field there.", "check_against_measurements": {"summary": "The valence offsets were compared with published measurements on 103 pairs, whatever face was measured, and the conduction offsets on 40, many of them derived from measured gaps. They were 0.91 and 0.93 eV off (root mean square). Half of the valence offsets were within 0.38 eV, but 19 missed by over 1 eV, and the worst by 3.9 eV. Sorted afterwards, those with a face that is said to be made neutral by a partly filled plane, or with a warning of a field, did no better than predicting no change, and those with a gap of over 6 eV were about 1.2 eV off. The work and the dipole are unchecked. About a fifth of the library was added after this comparison: most of its magnets, ordered alloys and semimetals, every crystal of over 24 atoms, and those with Pr, Nd or a noble gas.", "properties": {"valence offset": {"bar": "missed, with a mean error in a change of 0.92 eV, against a bar of 0.35 and 1.76 for predicting no change", "least_change_taken_as_resolved": "0.95 eV"}, "conduction offset": {"bar": "missed, with a mean error in a change of 0.70 eV, against a bar of 0.35 and 1.42 for predicting no change", "least_change_taken_as_resolved": "0.95 eV"}}}, "warnings": ["Nothing tests how far the two crystals would react in time, or whether this interface could be grown. Other faces, endings or oxygen contents can give very different values."], "substrate": {"formula": "TiO2", "space_group": "P4_2/mnm", "lattice_lengths_A": [4.587, 4.587, 2.957], "face": "(110)", "cells_in_the_ending": 1, "outer_planes_before_relaxing": "O, Ti₂O₂ at 1.3 Å, O at 2.5 Å", "on_the_relaxed_bare_face": "each element's outermost atom lies at a depth of 0.0 Å for O and 1.1 Å for Ti", "hse06_gap_eV": 3.37, "r2scan_rvv10_gap_without_spin_orbit_coupling_eV": 2.21, "spin_orbit_coupling_included": false, "bare_ionisation_energy_eV": 8.06, "bare_electron_affinity_eV": 4.69}, "film": {"formula": "HfS3", "space_group": "P2_1/m", "lattice_lengths_A": [5.096, 3.591, 8.996], "face": "(001)", "cells_in_the_ending": 1, "outer_planes_before_relaxing": "S₂, Hf at 1.6 Å, S at 2.5 Å", "on_the_relaxed_bare_face": "each element's outermost atom lies at a depth of 0.0 Å for S and 1.5 Å for Hf", "note": "The lattice lengths are the unstrained crystal's, and the bare levels the strained film's.", "hse06_gap_eV": 1.94, "r2scan_rvv10_gap_without_spin_orbit_coupling_eV": 1.41, "spin_orbit_coupling_included": true, "bare_ionisation_energy_eV": 6.62, "bare_electron_affinity_eV": 4.68}, "fit": "3 cells of HfS₃(001) on 3 of TiO₂(110), with [1-10] along [1-10], in 57.6 Å² and 180 atoms; the film is strained by +4.1% and +0.8% in the plane and −1.1% along its normal", "values": {"valence_offset_eV": 1.49, "conduction_offset_eV": 0.05, "work_of_separation_J_per_m2": 0.26, "shortest_distance_across_A": 2.89, "interface_dipole_eV": 0.04, "alignment": "between types I and II, as the two conduction edges are nearly level"}, "standard_errors": {}, "definitions": {"valence_offset_eV": "The film's valence edge less the substrate's.", "conduction_offset_eV": "The film's conduction edge less the substrate's.", "work_of_separation_J_per_m2": "The energy to part the interface into two relaxed slabs, with the film still strained.", "shortest_distance_across_A": "The shortest distance between an atom of the substrate and one of the film.", "interface_dipole_eV": "How far joining raises the film's levels against the substrate's, from where a common vacuum level puts them."}, "search": ["the learned potential PET-MAD, with D3's dispersion, relaxed 32 placings, and has a work of separation of 0.32 J/m² for this one", "TiO₂ ends, before relaxing and in one cell of its face, in O, Ti₂O₂ at 1.3 Å, O at 2.5 Å", "HfS₃ ends, before relaxing and in one cell of its face, in S₂, Hf at 1.6 Å, S at 2.5 Å"], "other_endings": [], "bonding": "shortest distance across 2.89 Å (S–O, the film's atom first); contacts within 1.17 times their covalent radii and 0.7 Å of both atoms' shortest: none", "structure": {"cell_A": [[0.0, 6.488, 0.0], [-8.872, 0.0, 0.0], [0.0, 0.0, 60.48]], "symbols": "O Ti Ti O O O O Ti Ti O O O O Ti Ti O O O O Ti Ti O O O O Ti Ti O O O O Ti Ti O O O O Ti Ti O O O O Ti Ti O O O O Ti Ti O O O O Ti Ti O O O O Ti Ti O O O O Ti Ti O O O O Ti Ti O O O O Ti Ti O O O O Ti Ti O O O O Ti Ti O O O O Ti Ti O O O O Ti Ti O O O S S Hf S S Hf S S S S Hf S S Hf S S S S Hf S S Hf S S S S Hf S S Hf S S S S Hf S S Hf S S S S Hf S S Hf S S S S Hf S S Hf S S S S Hf S S Hf S S S S Hf S S Hf S S", "substrate_atoms": 108, "positions_from_the_learned_potential_A": [[-5.9, 6.48, 7.88], [-5.91, 3.24, 9.34], [-4.42, 0.0, 8.94], [-4.43, 2.03, 9.01], [-4.43, 4.46, 9.01], [-5.91, 0.0, 10.42], [-5.91, 3.24, 11.13], [-5.9, 6.49, 12.27], [-4.44, 3.24, 12.49], [-4.44, 5.19, 12.38], [-4.44, 1.3, 12.38], [-5.91, 3.24, 13.67], [-5.91, 0.0, 14.37], [-5.91, 3.24, 15.64], [-4.44, 0.0, 15.64], [-4.44, 1.97, 15.64], [-4.44, 4.51, 15.64], [-5.91, 0.0, 16.91], [-5.91, 3.24, 17.62], [-5.91, 0.0, 18.89], [-4.44, 3.24, 18.89], [-4.44, 5.22, 18.89], [-4.44, 1.27, 18.89], [-5.91, 3.24, 20.16], [-5.91, 0.0, 20.86], [-5.91, 3.32, 22.23], [-4.44, 0.1, 22.03], [-4.44, 1.96, 22.13], [-4.44, 4.55, 22.14], [-5.92, 0.01, 23.4], [-5.92, 3.24, 24.08], [-5.92, 0.0, 25.19], [-4.45, 3.24, 25.54], [-4.44, 5.26, 25.51], [-4.43, 1.21, 25.53], [-5.92, 3.21, 26.61], [-2.95, 6.48, 7.88], [-2.95, 3.24, 9.34], [-1.46, 0.0, 8.94], [-1.47, 2.03, 9.01], [-1.47, 4.46, 9.01], [-2.96, 0.0, 10.42], [-2.96, 3.24, 11.13], [-2.95, 6.49, 12.27], [-1.48, 3.24, 12.49], [-1.48, 5.19, 12.38], [-1.48, 1.3, 12.38], [-2.96, 3.24, 13.67], [-2.96, 0.0, 14.37], [-2.96, 3.24, 15.64], [-1.48, 0.0, 15.64], [-1.48, 1.97, 15.64], [-1.48, 4.51, 15.64], [-2.96, 0.0, 16.91], [-2.96, 3.24, 17.62], [-2.96, 0.0, 18.89], [-1.48, 3.24, 18.89], [-1.48, 5.22, 18.89], [-1.48, 1.27, 18.89], [-2.96, 3.24, 20.16], [-2.96, 0.0, 20.86], [-2.95, 3.32, 22.23], [-1.48, 0.1, 22.03], [-1.48, 1.95, 22.13], [-1.48, 4.55, 22.14], [-2.96, 0.01, 23.39], [-2.95, 3.23, 24.08], [-2.96, 6.48, 25.19], [-1.49, 3.23, 25.55], [-1.49, 5.26, 25.51], [-1.48, 1.21, 25.54], [-2.97, 3.25, 26.61], [-8.86, 6.48, 7.88], [-8.87, 3.24, 9.34], [-7.38, 0.0, 8.94], [-7.39, 2.03, 9.01], [-7.39, 4.46, 9.01], [-8.87, 0.0, 10.42], [-8.87, 3.24, 11.13], [-8.86, 6.49, 12.27], [-7.39, 3.24, 12.49], [-7.39, 5.19, 12.38], [-7.39, 1.3, 12.38], [0.0, 3.24, 13.67], [0.0, 0.0, 14.37], [0.0, 3.24, 15.64], [-7.39, 0.0, 15.64], [-7.39, 1.97, 15.64], [-7.39, 4.51, 15.64], [0.0, 0.0, 16.91], [0.0, 3.24, 17.62], [0.0, 0.0, 18.89], [-7.39, 3.24, 18.89], [-7.39, 5.22, 18.89], [-7.39, 1.27, 18.89], [0.0, 3.24, 20.16], [0.0, 0.0, 20.86], [-8.87, 3.33, 22.23], [-7.4, 0.1, 22.03], [-7.4, 1.96, 22.13], [-7.39, 4.55, 22.14], [-0.0, 0.01, 23.4], [-8.87, 3.23, 24.09], [-0.01, 6.47, 25.2], [-7.41, 3.24, 25.55], [-7.39, 5.26, 25.52], [-7.4, 1.21, 25.53], [-0.01, 3.27, 26.63], [-6.13, 1.36, 52.6], [-7.87, 5.21, 52.58], [-1.09, 5.44, 51.06], [-8.48, 1.12, 50.18], [-8.48, 4.36, 49.23], [-7.0, 0.04, 48.36], [-0.22, 0.27, 46.84], [-7.88, 1.95, 46.82], [-8.41, 4.53, 43.79], [-7.19, 6.21, 43.77], [-0.41, 6.44, 42.25], [-7.8, 2.12, 41.37], [-7.8, 5.36, 40.42], [-6.32, 1.04, 39.54], [-8.41, 1.27, 38.01], [-1.28, 5.12, 37.99], [-7.72, 5.53, 34.96], [-6.5, 0.72, 34.95], [-8.59, 0.96, 33.42], [-1.2, 5.3, 32.55], [-7.11, 6.37, 31.61], [-8.6, 4.2, 30.74], [-7.69, 2.29, 29.23], [-0.59, 6.12, 29.17], [-0.21, 3.53, 52.6], [-1.96, 0.88, 52.58], [-4.04, 1.12, 51.06], [-2.56, 3.28, 50.18], [-2.57, 0.04, 49.23], [-1.09, 2.2, 48.36], [-3.18, 2.43, 46.84], [-1.97, 4.12, 46.82], [-2.49, 0.21, 43.79], [-1.27, 1.89, 43.77], [-3.36, 2.12, 42.25], [-1.88, 4.28, 41.37], [-1.88, 1.04, 40.42], [-0.4, 3.2, 39.54], [-2.49, 3.43, 38.01], [-4.24, 0.79, 37.99], [-1.81, 1.21, 34.96], [-0.59, 2.89, 34.95], [-2.68, 3.12, 33.42], [-4.15, 0.95, 32.55], [-1.2, 2.04, 31.6], [-2.68, 6.37, 30.71], [-1.8, 4.44, 29.22], [-3.56, 1.8, 29.2], [-3.17, 5.69, 52.6], [-4.91, 3.05, 52.58], [-7.0, 3.28, 51.06], [-5.52, 5.45, 50.18], [-5.52, 2.2, 49.23], [-4.04, 4.36, 48.36], [-6.13, 4.6, 46.84], [-4.92, 6.28, 46.82], [-5.45, 2.37, 43.79], [-4.23, 4.05, 43.77], [-6.32, 4.28, 42.25], [-4.84, 6.45, 41.37], [-4.84, 3.2, 40.42], [-3.36, 5.36, 39.54], [-5.45, 5.6, 38.01], [-7.2, 2.95, 37.99], [-4.76, 3.37, 34.96], [-3.55, 5.05, 34.95], [-5.64, 5.28, 33.42], [-7.11, 3.12, 32.57], [-4.15, 4.2, 31.6], [-5.63, 2.04, 30.73], [-4.77, 0.11, 29.16], [-6.52, 4.0, 29.29]], "relaxed_positions_A": [[-5.9, 6.48, 7.88], [-5.91, 3.24, 9.34], [-4.42, 0.0, 8.94], [-4.43, 2.03, 9.01], [-4.43, 4.46, 9.01], [-5.91, 0.0, 10.42], [-5.91, 3.24, 11.13], [-5.9, 6.49, 12.27], [-4.44, 3.24, 12.49], [-4.44, 5.19, 12.38], [-4.44, 1.3, 12.38], [-5.91, 3.24, 13.67], [-5.91, 0.0, 14.37], [-5.91, 3.24, 15.64], [-4.44, 0.0, 15.64], [-4.44, 1.97, 15.64], [-4.44, 4.51, 15.64], [-5.91, 0.0, 16.91], [-5.91, 3.24, 17.62], [-5.91, 0.0, 18.89], [-4.44, 3.24, 18.89], [-4.44, 5.22, 18.89], [-4.44, 1.27, 18.89], [-5.91, 3.24, 20.16], [-5.91, 0.0, 20.86], [-5.92, 3.3, 22.23], [-4.44, 0.07, 22.04], [-4.44, 1.95, 22.12], [-4.44, 4.54, 22.13], [-5.92, 0.01, 23.41], [-5.92, 3.25, 24.08], [-5.91, 0.0, 25.21], [-4.43, 3.24, 25.54], [-4.44, 5.27, 25.51], [-4.43, 1.21, 25.52], [-5.91, 3.21, 26.6], [-2.95, 6.48, 7.88], [-2.95, 3.24, 9.34], [-1.46, 0.0, 8.94], [-1.47, 2.03, 9.01], [-1.47, 4.46, 9.01], [-2.96, 0.0, 10.42], [-2.96, 3.24, 11.13], [-2.95, 6.49, 12.27], [-1.48, 3.24, 12.49], [-1.48, 5.19, 12.38], [-1.48, 1.3, 12.38], [-2.96, 3.24, 13.67], [-2.96, 0.0, 14.37], [-2.96, 3.24, 15.64], [-1.48, 0.0, 15.64], [-1.48, 1.97, 15.64], [-1.48, 4.51, 15.64], [-2.96, 0.0, 16.91], [-2.96, 3.24, 17.62], [-2.96, 0.0, 18.89], [-1.48, 3.24, 18.89], [-1.48, 5.22, 18.89], [-1.48, 1.27, 18.89], [-2.96, 3.24, 20.16], [-2.96, 0.0, 20.86], [-2.96, 3.3, 22.23], [-1.48, 0.07, 22.05], [-1.48, 1.95, 22.12], [-1.48, 4.54, 22.13], [-2.96, 0.0, 23.4], [-2.96, 3.24, 24.08], [-2.96, 6.48, 25.21], [-1.48, 3.23, 25.55], [-1.48, 5.27, 25.51], [-1.48, 1.21, 25.53], [-2.96, 3.25, 26.6], [-8.86, 6.48, 7.88], [-8.87, 3.24, 9.34], [-7.38, 0.0, 8.94], [-7.39, 2.03, 9.01], [-7.39, 4.46, 9.01], [-8.87, 0.0, 10.42], [-8.87, 3.24, 11.13], [-8.86, 6.49, 12.27], [-7.39, 3.24, 12.49], [-7.39, 5.19, 12.38], [-7.39, 1.3, 12.38], [0.0, 3.24, 13.67], [0.0, 0.0, 14.37], [0.0, 3.24, 15.64], [-7.39, 0.0, 15.64], [-7.39, 1.97, 15.64], [-7.39, 4.51, 15.64], [0.0, 0.0, 16.91], [0.0, 3.24, 17.62], [0.0, 0.0, 18.89], [-7.39, 3.24, 18.89], [-7.39, 5.22, 18.89], [-7.39, 1.27, 18.89], [0.0, 3.24, 20.16], [0.0, 0.0, 20.86], [-8.87, 3.3, 22.23], [-7.39, 0.07, 22.05], [-7.39, 1.95, 22.12], [-7.4, 4.54, 22.13], [-0.0, 0.0, 23.41], [-8.87, 3.24, 24.08], [-0.0, 6.48, 25.22], [-7.4, 3.24, 25.54], [-7.39, 5.27, 25.52], [-7.4, 1.21, 25.52], [-0.0, 3.27, 26.62], [-6.13, 1.37, 52.66], [-7.87, 5.21, 52.65], [-1.09, 5.45, 51.12], [-8.48, 1.12, 50.25], [-8.48, 4.37, 49.3], [-7.0, 0.04, 48.43], [-0.22, 0.27, 46.9], [-7.88, 1.96, 46.88], [-8.41, 4.54, 43.85], [-7.19, 6.21, 43.84], [-0.41, 6.45, 42.31], [-7.8, 2.12, 41.43], [-7.8, 5.37, 40.48], [-6.32, 1.04, 39.6], [-8.41, 1.27, 38.08], [-1.28, 5.12, 38.06], [-7.72, 5.54, 35.03], [-6.51, 0.73, 35.01], [-8.6, 0.96, 33.49], [-1.2, 5.3, 32.61], [-7.12, 6.37, 31.66], [-8.6, 4.2, 30.79], [-7.69, 2.28, 29.27], [-0.6, 6.12, 29.19], [-0.21, 3.53, 52.66], [-1.96, 0.89, 52.65], [-4.05, 1.12, 51.12], [-2.57, 3.29, 50.25], [-2.57, 0.04, 49.3], [-1.09, 2.2, 48.43], [-3.18, 2.44, 46.9], [-1.97, 4.12, 46.88], [-2.49, 0.21, 43.85], [-1.27, 1.89, 43.84], [-3.36, 2.12, 42.31], [-1.88, 4.29, 41.43], [-1.89, 1.04, 40.48], [-0.4, 3.2, 39.6], [-2.49, 3.44, 38.08], [-4.24, 0.79, 38.06], [-1.81, 1.21, 35.03], [-0.59, 2.89, 35.01], [-2.68, 3.12, 33.49], [-4.16, 0.95, 32.61], [-1.2, 2.04, 31.66], [-2.68, 6.37, 30.77], [-1.81, 4.43, 29.27], [-3.55, 1.81, 29.27], [-3.17, 5.69, 52.66], [-4.92, 3.05, 52.65], [-7.0, 3.28, 51.12], [-5.52, 5.45, 50.25], [-5.52, 2.2, 49.3], [-4.05, 4.37, 48.43], [-6.14, 4.6, 46.9], [-4.92, 6.28, 46.88], [-5.45, 2.37, 43.85], [-4.23, 4.05, 43.84], [-6.32, 4.28, 42.31], [-4.84, 6.45, 41.43], [-4.84, 3.2, 40.48], [-3.36, 5.37, 39.6], [-5.45, 5.6, 38.08], [-7.2, 2.96, 38.06], [-4.77, 3.37, 35.03], [-3.55, 5.05, 35.01], [-5.64, 5.28, 33.49], [-7.12, 3.12, 32.63], [-4.16, 4.21, 31.66], [-5.64, 2.05, 30.79], [-4.77, 0.12, 29.2], [-6.52, 4.0, 29.32]], "largest_force_eV_per_A": 0.052}, "run_times": ["structure search with the learned potential PET-MAD and D3 (180 atoms): 397 s on 16 vCPUs (AMD EPYC).", "r²SCAN+rVV10 potentials and edges of a bulk crystal in our DFT code, 2 runs (6 to 8 atoms): 4 to 7 s each on 16 vCPUs (AMD EPYC, Intel Xeon).", "HSE06 band edges of a bulk crystal in our DFT code, 2 runs (6 to 8 atoms): 6 to 13 s each on 16 vCPUs (AMD EPYC, Intel Xeon).", "r²SCAN+rVV10 relaxation of a slab in our DFT code, 3 runs (72 to 180 atoms): 42 to 932 s each on 16 vCPUs (AMD EPYC, Intel Xeon).", "r²SCAN+rVV10 single point of a slab in our DFT code, 3 runs (72 to 180 atoms): 50 to 345 s each on 16 vCPUs (Intel Xeon)."]}